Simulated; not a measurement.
{"reaction": "Si(CH3)3(NH2) + NH3 → Si(CH3)2(NH2)2 + CH4", "what": "Protolysis in the gas: the NH2 of NH3 takes the place of CH3 on Si, and that leaves with its H.", "about": "One reaction of two uncharged molecules in the gas. The first is a precursor for atomic layer or chemical vapour deposition, a fragment of one or the product of its earlier exchanges, and the other a co-reactant, etchant, by-product or radical that it may meet. Such reactions run where doses overlap, and are only analogues of those on a surface. The reaction was listed by rule, so the same pair may react faster in another way, and its molecules may never have been made. Each is taken as a monomer, though some, such as BH3 and many of Al's, dimerise. Formulas show which atoms are joined, and no multiple bonds.", "method": {"program": "PySCF 2.15.1, in Gaussian basis sets with density fitting. Elements beyond Kr have scalar-relativistic core potentials, and lighter ones no relativity.", "search": "The learned potential OrbMol-v2 searched each molecule's shapes, conformers and spins. It sought the path from random guesses with the bonds half made, and by drawing the free molecules together, and followed each saddle down on both sides. Isomers of one complex are taken to interconvert freely.", "structures": "The lowest few forms of each molecule and the lowest path's saddles were relaxed in ωB97X-D3(BJ), in def2-TZVP with def2-SVP on C and H. So were that path's intermediates, and the reactants' complex and the deepest one where the potential binds them by over 34 kJ/mol, in one whole spin. That functional also gave the harmonic vibrations (by finite differences), the dipoles, the Mayer bond orders and the Hirshfeld charges, whose free atoms are spherical, spin-restricted Hartree–Fock ones.", "energies": "Single points on those structures in def2-TZVPD, with no counterpoise correction. ωB97M-V is the main method, and each molecule has the spin that is lowest in it. Open shells are unrestricted, and so is a singlet saddle, pair's complex or molecule with a partly filled d shell, where ωB97X-D3(BJ) finds that lower. Those states were tested for stability only in that functional, from which the others start. The d⁰ molecules of Cr, Ru and Os were tested too, unless a doubt says otherwise, but are taken as open shells only where all four functionals prefer that by 8 kJ/mol or more, since exact exchange favours it. Other singlet molecules are restricted and untested. r²SCAN has no exact exchange, and usually puts barriers too low. Spin–orbit coupling is left out, but for the levels of free O, OH and halogen atoms, which are from separate first-order PBE0 runs in our DFT code.", "CCSD(T)": "On restricted Hartree–Fock orbitals with a frozen core, in def2-TZVPP, plus MP2's change on going to def2-QZVPP. It isn't extrapolated to a complete basis. Transition metals' outer s and p shells, and the d shells of Ga to Br and In to I, are correlated in these valence bases with no counterpoise correction, which overbinds their saddles and complexes (by up to 26 kJ/mol, or 39%, in a few tests in MP2).", "thermal_terms": "Ideal gases at 1 bar, of rigid rotors with unscaled harmonic vibrations, each in one conformer. The entropy of modes under about 100 cm⁻¹ is damped by Grimme's formula. All the methods share these terms.", "rates": "Transition-state theory from the free reactants over each saddle, with Eckart's tunnelling. That is in series with their meeting, as hard spheres 5 Å across, and with the products' parting, by detailed balance with such a meeting (or for a single product, with its falling apart at kT/h). They're forward rates, in the limit of high pressure, with any complex in a steady state. An error of 10 kJ/mol changes one eightfold at 300 °C. The shared entropies' error can be tenfold too, and isn't in the spread."}, "known_errors": ["Against measurements on small molecules, ωB97M-V missed three of our five marks. Its reaction enthalpies are off by 7 kJ/mol on average (8%) in 27 cases with no transition metal, which passed, and by 20 (24%) in 14 with one, which missed. Its 16 rates of abstraction are off threefold on average, which passed. Its 12 other rates are off twentyfold, and their changes between like cases by 106%, which missed. The worst are its only two of transition metals: Ti(NMe2)4 with NH3 is ten million times too slow, for no known reason, and Fe(CO)4 with H2, which changes spin, 20,000 times too fast. Its 20 activation energies are off by 7 kJ/mol (42%), which missed. In that order CCSD(T), which lacks that Ti case, is off by 6%, 16%, elevenfold, eightfold and 21%. Four more cases have no calculated rate. Nearly all the rates are of silanes and germanes, and none is of Mo, W, Ru, Rh or Ir, nor of an exchange between centres, a silylation, an addition to an oxo or a transfer of O.", "In 47 random cases with a rate, most of them small, a separate search from other random starts gave one over ten times higher in 1 (2%), by 300,000 times, and over ten times lower in 2.", "DFT refines only the potential's lowest saddle for a stage, unless that fails. "], "molecules": {"Si(CH3)3(NH2)": {"spin": "singlet", "reacting_bonds": ["Si–C 1.88 Å, order 1.11"], "charges_e": ["Si +0.41"], "dipole_D": 0.75, "symmetry_number": 1}, "NH3": {"spin": "singlet", "reacting_bonds": ["H–N 1.01 Å, order 1.00"], "dipole_D": 1.7, "symmetry_number": 3}, "Si(CH3)2(NH2)2": {"spin": "singlet", "reacting_bonds": ["Si–N 1.72 Å, order 1.18"], "charges_e": ["Si +0.43"], "dipole_D": 0.1, "symmetry_number": 2}, "CH4": {"spin": "singlet", "reacting_bonds": ["H–C 1.10 Å, order 1.00"], "dipole_D": 0.0, "symmetry_number": 12}}, "reaction_enthalpy_at_298_K_kJ_mol": {"ωB97M-V": -67.2, "PW6B95-D3(BJ)": -68.4, "PBE0-D3(BJ)": -63.0, "r²SCAN-D4": -68.3, "CCSD(T)": -67.4, "range": "5.4 kJ/mol, 8% of their mean size", "signs": "agree"}, "of_which_zero_point_kJ_mol": 0.1, "reaction_entropy_at_298_K_J_mol_K": -11.7, "ωB97M-V_reaction_free_energy_at_1_bar_kJ_mol": {"100 °C": -62.9, "200 °C": -61.9, "300 °C": -60.8, "400 °C": -59.8}, "paths": [{"whole_spin": "singlet", "tries": 160, "path": "The lowest found. A lower one may exist.", "stages": [{"saddle_between": "the reactants' complex and the products' complex, by descents on the potential, whose saddle is like this one", "imaginary_mode_cm-1": "960i", "enthalpy_over_the_free_reactants_at_298_K_kJ_mol": {"ωB97M-V": 190.6, "PW6B95-D3(BJ)": 190.3, "PBE0-D3(BJ)": 181.8, "r²SCAN-D4": 179.1, "CCSD(T)": 196.2, "range": "17.1 kJ/mol, 9% of their mean size", "signs": "agree"}, "of_which_zero_point_kJ_mol": 0.6, "entropy_at_298_K_J_mol_K": -159.6, "parting": ["Si–C 2.44 Å, order 0.54", "H–N 1.14 Å, order 0.62"], "forming": ["Si–N 1.89 Å, order 0.68", "H–C 1.62 Å, order 0.35"], "other_bonds_between_the_two": ["Si–H 2.01 Å, order 0.13"], "charge_on_the_first_reactants_atoms_e": -0.22, "structure_Å": "C 0.00 0.00 0.00; H -0.91 0.51 -0.37; H 0.83 0.68 -0.27; H 0.13 -0.91 -0.62; Si 0.73 0.06 2.32; C 1.14 -0.14 4.17; H 0.32 0.23 4.81; H 2.04 0.45 4.44; H 1.34 -1.19 4.46; C 0.26 1.88 2.23; H 0.84 2.38 1.44; H -0.80 1.99 1.96; H 0.43 2.40 3.18; N 2.11 -0.71 1.68; H 2.29 -0.80 0.69; H 2.88 -0.97 2.27; N -0.85 -0.98 2.34; H -1.63 -0.64 2.89; H -0.79 -0.69 1.24; H -0.70 -1.97 2.51"}]}], "rates": {"°C": [100, 200, 300, 400], "log10_rate_constant_cm3_per_molecule_and_s": {"ωB97M-V": [-41.2, -35.4, -31.7, -29.0], "PW6B95-D3(BJ)": [-41.1, -35.4, -31.7, -29.0], "PBE0-D3(BJ)": [-39.9, -34.5, -30.9, -28.3], "r²SCAN-D4": [-39.6, -34.2, -30.6, -28.1], "CCSD(T)": [-41.9, -36.1, -32.2, -29.4], "range": [2.3, 1.9, 1.6, 1.3]}, "ωB97M-V_log10_chance_per_collision": [-31.9, -26.3, -22.5, -19.9], "ωB97M-V_limited_at_300_°C_by": "a saddle", "ωB97M-V_tunnelling_factor_at_the_highest_saddle": [1.9, 1.5, 1.3, 1.2]}, "run_times": ["search over shapes, conformers and spins, with the learned potential OrbMol-v2, 4 runs (4 to 16 atoms): 9 to 42 s each on 4 vCPUs (AMD EPYC, Intel Xeon).", "ωB97X-D3(BJ) relaxations and vibrations, and single points in four functionals, in PySCF, 2 runs (15 to 16 atoms): 289 to 522 s each on 8 vCPUs (AMD EPYC, Intel Xeon).", "ωB97X-D3(BJ) relaxations and vibrations, and single points in four functionals, in PySCF, 2 runs (4 to 5 atoms): 15 to 16 s each on 4 vCPUs (AMD EPYC).", "search for a reaction's path, with the learned potential OrbMol-v2, 2 runs (20 atoms): 614 to 709 s each on 16 vCPUs (AMD EPYC).", "ωB97X-D3(BJ) saddle search and vibrations, and single points in four functionals, in PySCF (20 atoms): 1,040 s on 8 vCPUs (Intel Xeon).", "CCSD(T) in a triple-zeta basis, and MP2 in that and a quadruple-zeta one, in PySCF, 3 runs (15 to 20 atoms): 904 to 2,111 s each on 16 vCPUs (AMD EPYC).", "CCSD(T) in a triple-zeta basis, and MP2 in that and a quadruple-zeta one, in PySCF, 2 runs (4 to 5 atoms): 7 to 8 s each on 4 vCPUs (AMD EPYC)."]}